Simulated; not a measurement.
{"property": "energy of slip along a plane", "host": "C", "host_structure": "diamond-cubic", "slip": "slip by 1/6[1 1 -2] on (1 1 1), in the glide set", "condition": "+2% of biaxial strain", "series": ["The slip by 1/6[1 1 -2] on (1 1 1), in the glide set in diamond-cubic C, by biaxial strain"], "definition": "It's the generalised stacking-fault energy: the excess over the perfect crystal, for each unit of area, as the crystal above a plane slips on that below. Its highest value is the unstable fault energy, and isn't a dislocation's Peierls barrier. On the straight path the atoms and the cell relax only along the normal. No atom relaxes along the vector, and the plane keeps its smallest cell, so a lower route may exist. The strain lies in the fault's plane, and the crystal is free along the normal.", "method": "r²SCAN, with plane waves and PAW, in a leaning periodic cell of 22 atoms with no vacuum, and one slip plane in its 23 Å. The learned potential PET-MAD mapped 77 shifts, up to 0.5 Å to either side of the straight path, in the unstrained neutral crystal. It found no route over 4% lower, and r²SCAN's top fell by under 2% when it was shaken and freed sideways. The plane waves faded out smoothly about a cutoff of 390 eV, with Gaussian smearing of 0.05 eV, and energies are taken to zero width. It was relaxed on 10×10×1 k-points, and its energy is on 18×18×1. The DFT code's search for lower electronic states ran on each final structure, and included magnetic ones. HSE06, PBEsol and LDA repeated the highest points and the end as single points on r²SCAN's structures, at 390, 390 and 390 eV. The structures were scaled by 0.998 for PBEsol and 0.992 for LDA, which brings the pure host to that functional's own volume. HSE06 took the coarser mesh, and its energies add r²SCAN's change from that to the finer one. There is no spin–orbit coupling, and no vibration or temperature. Neighbours are listed out to 1.88 Å, or to 1.22 times the nearest one's distance if that is more.", "known_errors": "The energy of slip hasn't been checked against measurements. Cells half as long again moved six curves' tops by 0.3% on average. A search on a wider grid, with about four times the points, found no lower unbroken path for any of 20 curves drawn at random. The effect of strain or of carriers hasn't been checked against measurements.", "geometry_r2SCAN": {"vector_in_the_printed_cells_ang": [1.284, 0.741, 0.0], "its_length_ang": 1.482, "gap_between_the_atomic_planes_ang": 0.512}, "straight_path": {"highest_energy_mJ_per_m2": {"r2SCAN": 5238, "HSE06": 5648, "PBEsol": 5013, "LDA": 5167}, "agreement": "The methods agree on the sign. They span 635, or 12% of their mean size.", "its_share_of_the_vector": 0.5, "steepest_slope_r2SCAN_GPa": 121.82, "curve_r2SCAN": {"share_of_the_vector": [0.1, 0.2, 0.3, 0.4, 0.5, 0.6, 0.7, 0.8, 0.9, 1.0], "energy_mJ_per_m2": [757, 2434, 3953, 4869, 5238, 4975, 4147, 2745, 1140, 410], "restoring_stress_GPa": [92.91, 121.44, 79.64, 44.27, 3.04, -38.46, -73.97, -114.79, -89.5, 0.0], "expansion_along_the_normal_ang": [0.01, 0.03, 0.05, 0.08, 0.09, 0.09, 0.09, 0.08, 0.07, 0.06], "gap_on_the_mesh_eV": [3.43, 0.93, 0.38, 0.0, 0.0, 0.0, 0.26, 0.48, 3.32, 4.36], "shortest_distance_across_the_plane_ang": ["C–C 1.51", "C–C 1.47", "C–C 1.45", "C–C 1.44", "C–C 1.44", "C–C 1.44", "C–C 1.45", "C–C 1.48", "C–C 1.51", "C–C 1.57"]}, "at_the_highest_point_r2SCAN": {"on_the_coarser_mesh_mJ_per_m2": 5206, "nearest_inequivalent_atoms": [{"element": "C", "height_ang": -4.4, "neighbours_ang": "1 C at 1.539, 3 C at 1.569", "bader_charge_e": 0.0}, {"element": "C", "height_ang": -3.89, "neighbours_ang": "1 C at 1.537, 3 C at 1.569", "bader_charge_e": 0.0}, {"element": "C", "height_ang": -2.35, "neighbours_ang": "1 C at 1.537, 3 C at 1.571", "bader_charge_e": 0.01}, {"element": "C", "height_ang": -1.84, "neighbours_ang": "1 C at 1.509, 3 C at 1.571", "bader_charge_e": 0.01}, {"element": "C", "height_ang": -0.33, "neighbours_ang": "2 C at 1.440, 1 C at 1.509", "bader_charge_e": -0.02}], "cell_ang": [[2.568, 0.0, 0.0], [1.284, 2.224, 0.0], [-0.642, -0.371, 22.656]], "atoms_ang": ["C 1.284 0.741 0.230", "C 1.284 0.741 1.770", "C 2.568 1.482 2.282", "C 2.568 1.482 3.821", "C 0.000 0.000 4.333", "C 0.000 0.000 5.873", "C 1.284 0.741 6.385", "C 1.284 0.741 7.922", "C 2.568 1.482 8.441", "C 2.568 1.482 9.951", "C 0.642 0.371 10.602", "C 0.642 0.371 12.112", "C 1.926 1.112 12.631", "C 1.926 1.112 14.168", "C 3.209 1.853 14.681", "C 3.209 1.853 16.220", "C 0.642 0.371 16.732", "C 0.642 0.371 18.272", "C 1.926 1.112 18.784", "C 1.926 1.112 20.323", "C 3.209 1.853 20.835", "C 3.209 1.853 22.375"]}}, "energy_at_the_straight_path's_end_mJ_per_m2": {"r2SCAN": 410, "HSE06": 426, "PBEsol": 362, "LDA": 385}, "perfect_crystal_r2SCAN": {"space_group": "Fd-3m (227)", "unstrained_cell_to_which_the_indices_refer": {"a_ang": 3.56, "b_ang": 3.56, "c_ang": 3.56, "alpha": 90.0, "beta": 90.0, "gamma": 90.0}, "bulk_modulus_at_fixed_shape_and_sites_GPa": 452, "unstrained_gap_eV": 4.36, "stress_xx_yy_zz_GPa_tension_positive": [23.5, 23.5, 0.0], "atoms": [{"element": "C", "neighbours_ang": "1 C at 1.540, 3 C at 1.568", "bader_charge_e": 0.0}]}, "run_times": ["r²SCAN relaxation of the perfect crystal, in the DFT code (2 atoms): 6 s on 8 vCPUs (AMD EPYC).", "a search of paths of slip on the learned potential PET-MAD (12 atoms): 22 s on 16 vCPUs (AMD EPYC).", "r²SCAN single points of the perfect crystal, in the DFT code (22 atoms): 40 s on 8 vCPUs (AMD EPYC).", "r²SCAN relaxations and single points along a slip, in the DFT code, 2 runs (22 atoms): 133 to 289 s each on 16 vCPUs (Intel Xeon).", "HSE06 single points on r²SCAN's structures, in the DFT code (22 atoms): 262 s on 16 vCPUs (Intel Xeon).", "PBEsol search for the perfect crystal's volume, in the DFT code (2 atoms): 3 s on 8 vCPUs (AMD EPYC).", "PBEsol single points on r²SCAN's structures, in the DFT code (22 atoms): 22 s on 16 vCPUs (Intel Xeon).", "LDA search for the perfect crystal's volume, in the DFT code (2 atoms): 3 s on 8 vCPUs (AMD EPYC).", "LDA single points on r²SCAN's structures, in the DFT code (22 atoms): 34 s on 16 vCPUs (Intel Xeon)."]}